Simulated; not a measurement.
{"material": "Pm-3m YB₆(111) on R-3 MgPSe₃(0001)", "family": "metals on semiconductors and insulators", "design": {"substrate": "MgPSe3", "film": "YB6", "fit": 1}, "method": "One abrupt interface between two stoichiometric slabs in vacuum, at 0 K, with the film strained to the substrate. Indices are on the axes of each space group's standard setting. Each crystal was relaxed beforehand in r²SCAN+rVV10 in VASP. The learned potential PET-MAD ranked its faces and endings, and with D3 chose the arrangement, and but for magnetic metals and some other magnets set the film's thinning and inner displacements and each slab's far face, which DFT holds as they are. r²SCAN+rVV10 in our DFT code (PAW, 480 eV, dipole correction) relaxed up to 6 Å on each side of the interface, and the same atoms of each slab alone, for up to three pairs of endings. The values are those of the pair with the highest work of separation less the cost of its two cuts, which is the potential's less what the bare slabs gain in DFT. Band edges are those of the unstrained bulk crystals in HSE06, plus any spin–orbit shift from r²SCAN in VASP, lined up by the atoms' potentials in each slab's middle, and followed to the interface along any field there.", "check_against_measurements": {"summary": "The barriers were compared with published measurements on 249 pairs, whatever face was measured and with a pair's two barriers related by its measured gap, and were 0.45 eV off for electrons and 0.53 for holes (root mean square), with the largest misses on wide gaps. Their differences between two substrates under one metal beat predicting none, though for electrons only narrowly without the gaps of over 5 eV, but those between two metals on one substrate didn't: they were 0.44 eV off against 0.38, though 70% of those measured at 0.2 eV or more had the right sign. The works were compared with those of 62 pairs, mostly from liquid drops on ceramics or glass and then raised by 28% (the median by which the solid metals' calculated surface energies exceed their liquids' measured surface tensions), and were 0.76 J/m² too high on average, most of all on nitrides, SiC and diamond, and their differences were worse than predicting none (1.04 against 0.54 J/m²). The dipole is unchecked. Where two metals' barriers were calculated to differ by 0.65 eV or more, the measured difference was typically a third of that, so a ranking of metals is the calculation's, and may not hold in real contacts. The 25 electron barriers that were calculated at 0.6 eV or less, with 1.5 eV or more for holes, were 0.5 eV too low on average. About a fifth of the library was added after this comparison: most of its magnets, ordered alloys and semimetals, every crystal of over 24 atoms, and those with Pr, Nd or a noble gas. Eleven electron barriers with those metals, seven of them Cr's, were then 0.77 eV off, or 0.43 without Cr on BN, which was 2.2 eV too low. Three more were stopped unfinished.", "properties": {"electron barrier": {"bar": "missed, with an error in a change of substrate of 0.63 eV, against a bar of 0.40 and 1.31 for predicting no change", "least_change_taken_as_resolved": "0.65 eV"}, "hole barrier": {"bar": "missed, with an error in a change of substrate of 0.80 eV, against a bar of 0.40 and 1.71 for predicting no change", "least_change_taken_as_resolved": "0.8 eV"}}, "failed": {"a barrier's change between two metals on one substrate": "an error of 0.44 eV, against a bar of 0.40 and 0.38 for predicting no change", "work of separation": "an error in a change of 1.04 J/m², against a bar of 0.45 and 0.54 for predicting no change"}}, "known_limit": "Against measurements of liquid metals on crystals with a gap, this method's works of separation did worse than predicting no change. They are those of ideal, clean faces, and can be many times the measured ones, above all on diamond, SiC and nitrides. Our DFT code often warns that a k-mesh, which is shifted off Γ, lacks the crystal's symmetry. For 107 bulk crystals with that warning, the HSE06 gaps were within 0.1 eV of VASP's. Its effect on the slabs is untested.", "warnings": ["Nothing tests how far the two crystals would react in time, or whether this interface could be grown. Other faces, endings or oxygen contents can give very different values."], "substrate": {"formula": "MgPSe3", "space_group": "R-3", "lattice_lengths_A": [6.392, 6.392, 20.19], "face": "(0001)", "cells_in_the_ending": 1, "outer_planes_before_relaxing": "Se₃, P at 0.6 Å, Mg₂ at 1.7 Å, P at 2.8 Å", "on_the_relaxed_bare_face": "each element's outermost atom lies at a depth of 0.0 Å for Se, 0.6 Å for P and 1.7 Å for Mg", "hse06_gap_eV": 3.0, "r2scan_rvv10_gap_without_spin_orbit_coupling_eV": 2.45, "spin_orbit_coupling_included": true, "bare_ionisation_energy_eV": 6.61, "bare_electron_affinity_eV": 3.61}, "film": {"formula": "YB6", "space_group": "Pm-3m", "lattice_lengths_A": [4.086, 4.086, 4.086], "face": "(111)", "cells_in_the_ending": 1, "outer_planes_before_relaxing": "B₃, Y at 0.5 Å, B₃ at 0.9 Å, B₃ at 2.4 Å", "on_the_relaxed_bare_face": "each element's outermost atom lies at a depth of 0.0 Å for B and 0.7 Å for Y", "note": "The lattice lengths are the unstrained crystal's, and the bare levels the strained film's.", "bare_work_function_eV": 4.43}, "fit": "4 cells of YB₆(111) on 3 of MgPSe₃(0001), with [01-1] along [10-10], in 106.1 Å² and 230 atoms; the film is strained by −4.2% and −4.2% in the plane and +5.9% along its normal", "values": {"electron_barrier_eV": 0.46, "hole_barrier_eV": 2.54, "work_of_separation_J_per_m2": 0.29, "shortest_distance_across_A": 2.99, "interface_dipole_eV": 0.36}, "standard_errors": {}, "definitions": {"electron_barrier_eV": "The substrate's conduction edge less the Fermi level.", "hole_barrier_eV": "The Fermi level less the substrate's valence edge.", "work_of_separation_J_per_m2": "The energy to part the interface into two relaxed slabs, with the film still strained.", "shortest_distance_across_A": "The shortest distance between an atom of the substrate and one of the film.", "interface_dipole_eV": "How far joining raises the film's levels against the substrate's, from where a common vacuum level puts them."}, "search": ["the learned potential PET-MAD, with D3's dispersion, relaxed 32 placings, and has a work of separation of 0.34 J/m² for this one", "MgPSe₃ ends, before relaxing and in one cell of its face, in Se₃, P at 0.6 Å, Mg₂ at 1.7 Å, P at 2.8 Å", "YB₆ ends, before relaxing and in one cell of its face, in B₃, Y at 0.5 Å, B₃ at 0.9 Å, B₃ at 2.4 Å"], "other_endings": [], "bonding": "shortest distance across 2.99 Å (B–Se, the film's atom first); contacts within 1.17 times their covalent radii and 0.7 Å of both atoms' shortest: Y–Se 1.9 per nm² at 3.29–3.57 Å", "structure": {"cell_A": [[0.0, 11.071, 0.0], [-9.588, -5.535, 0.0], [0.0, 0.0, 44.8]], "symbols": "Se Se Se P Mg Mg P Se Se Se Se Se Se P Mg Mg P Se Se Se Se Se Se P Mg Mg P Se Se Se Se Se Se P Mg Mg P Se Se Se Se Se Se P Mg Mg P Se Se Se Se Se Se P Mg Mg P Se Se Se Se Se Se P Mg Mg P Se Se Se Se Se Se P Mg Mg P Se Se Se Se Se Se P Mg Mg P Se Se Se B B B Y B B B B B B Y B B B B B B Y B B B B B B Y B B B B B B Y B B B B B B Y B B B B B B Y B B B B B B Y B B B B B B Y B B B B B B Y B B B B B B Y B B B B B B Y B B B B B B Y B B B B B B Y B B B B B B Y B B B B B B Y B B B B B B Y B B B B B B Y B B B B B B Y B B B B B B Y B B B", "substrate_atoms": 90, "positions_from_the_learned_potential_A": [[-2.15, 3.67, 7.22], [-2.14, 0.02, 7.22], [-5.31, 1.84, 7.22], [-3.2, 1.84, 7.82], [-6.4, 3.69, 8.93], [-6.4, 0.0, 8.95], [-3.2, 1.85, 10.04], [-4.24, 0.02, 10.64], [-4.26, 3.67, 10.64], [-1.09, 1.86, 10.65], [-5.36, 1.84, 13.93], [-8.51, 3.72, 13.93], [-5.3, 5.51, 13.93], [-6.39, 0.0, 14.53], [-3.2, 1.85, 15.62], [-6.39, 3.69, 15.67], [-3.2, 5.54, 16.75], [-4.23, 3.7, 17.35], [-1.07, 1.82, 17.35], [-4.28, 0.02, 17.35], [-5.39, 5.49, 20.67], [-5.33, 1.83, 20.87], [-8.48, 3.7, 20.68], [-6.41, 3.68, 21.37], [-3.18, 5.55, 22.15], [-3.18, 1.86, 22.5], [-6.43, 3.75, 23.61], [-7.58, 1.91, 24.14], [-7.5, 5.59, 24.15], [-4.26, 3.83, 24.12], [-5.34, -1.86, 7.22], [-5.34, 5.55, 7.22], [-8.5, -3.7, 7.22], [-6.39, 7.38, 7.82], [-0.0, 3.69, 8.93], [-0.0, 0.0, 8.95], [-6.39, -3.69, 10.04], [-7.44, 5.55, 10.64], [-7.46, -1.87, 10.64], [-4.28, 7.39, 10.65], [-8.55, -3.7, 13.93], [-2.12, 3.72, 13.93], [-8.5, -0.02, 13.93], [-9.59, -5.54, 14.53], [-6.39, 7.38, 15.62], [-9.59, -1.85, 15.67], [-6.39, -0.0, 16.75], [-7.43, -1.84, 17.35], [-4.27, 7.35, 17.35], [-7.48, 5.56, 17.35], [-8.48, -0.07, 20.67], [-8.52, -3.7, 20.69], [-2.11, 3.6, 20.66], [-9.58, -1.88, 21.26], [-6.43, -0.02, 22.51], [-6.4, -3.68, 22.36], [-0.03, 3.72, 23.47], [-1.04, 1.88, 24.18], [-1.12, 5.58, 23.89], [-7.53, -1.87, 24.2], [-8.54, 3.67, 7.22], [-8.53, 0.02, 7.22], [-2.11, 7.37, 7.22], [-0.0, 7.38, 7.82], [-3.2, -1.84, 8.93], [-3.2, 5.54, 8.95], [-0.0, 7.38, 10.04], [-1.05, 5.55, 10.64], [-1.06, 9.2, 10.64], [-7.48, 1.86, 10.65], [-2.16, 7.37, 13.93], [-5.32, -1.82, 13.93], [-2.11, -0.02, 13.93], [-3.2, 5.54, 14.53], [-0.0, 7.38, 15.62], [-3.2, -1.85, 15.67], [-0.0, 11.07, 16.75], [-1.04, 9.23, 17.35], [-7.47, 1.82, 17.35], [-1.09, 5.56, 17.35], [-2.19, 0.06, 20.71], [-2.17, 7.46, 20.5], [-5.37, -1.79, 20.71], [-3.23, -1.81, 21.2], [-0.02, 0.0, 22.36], [-0.04, 7.36, 22.18], [-3.16, 9.15, 23.39], [-4.17, 7.31, 23.93], [-4.18, -0.15, 24.26], [-1.06, 9.12, 23.94], [-9.46, 1.94, 37.57], [-3.3, -1.62, 37.58], [-3.29, 5.5, 37.58], [-5.36, 7.48, 36.96], [-1.18, 7.48, 36.7], [-2.64, 8.31, 36.7], [-2.64, 6.64, 36.7], [-3.14, 7.48, 35.25], [-1.67, 6.63, 35.25], [-1.67, 8.33, 35.25], [-3.76, 4.71, 34.83], [-4.36, 7.48, 34.21], [-5.85, -2.73, 34.2], [-5.85, 6.62, 34.21], [-6.34, -3.59, 32.79], [-4.86, 6.62, 32.79], [-4.86, -2.74, 32.79], [-2.16, 7.48, 32.27], [-7.56, -3.59, 31.74], [-4.24, 5.58, 31.73], [-4.24, -1.7, 31.73], [-9.55, 1.94, 30.31], [-3.25, -1.69, 30.3], [-3.25, 5.58, 30.31], [-5.34, 7.49, 29.64], [-1.17, 7.48, 29.22], [-2.65, 8.34, 29.21], [-2.65, 6.63, 29.22], [-3.13, 7.47, 27.76], [-1.66, 6.64, 27.77], [-1.67, 8.32, 27.76], [-3.78, 4.65, 27.43], [-4.45, 7.46, 26.86], [-5.82, -2.81, 26.96], [-5.83, 6.68, 26.97], [-4.67, -0.82, 37.57], [-8.1, 1.15, 37.58], [-8.09, -2.8, 37.58], [-0.56, 4.71, 36.96], [-5.98, -0.82, 36.7], [-7.44, 0.01, 36.7], [-7.43, -1.67, 36.7], [-7.93, -0.83, 35.25], [-6.46, -1.67, 35.25], [-6.46, 0.02, 35.25], [-8.55, -3.59, 34.83], [-9.15, -0.83, 34.21], [-1.06, 5.57, 34.2], [-1.06, 3.85, 34.21], [-1.55, 4.71, 32.79], [-0.06, 3.85, 32.79], [-0.06, 5.56, 32.79], [-6.95, -0.83, 32.27], [-2.76, 4.72, 31.73], [-9.04, -2.74, 31.75], [-9.05, 1.08, 31.73], [-4.74, -0.83, 30.33], [-8.06, 1.08, 30.32], [-8.05, -2.73, 30.33], [-0.55, 4.72, 29.65], [-5.96, -0.83, 29.28], [-7.44, 0.02, 29.28], [-7.44, -1.68, 29.29], [-7.92, -0.84, 27.85], [-6.46, -1.68, 27.85], [-6.47, -0.0, 27.83], [-8.54, -3.58, 27.42], [-9.22, -0.84, 26.96], [-1.0, 5.49, 26.89], [-1.0, 3.91, 26.97], [-9.46, -3.59, 37.57], [-3.3, 3.91, 37.58], [-3.29, -0.04, 37.58], [-5.36, 1.94, 36.96], [-1.18, 1.94, 36.7], [-2.64, 2.78, 36.7], [-2.64, 1.1, 36.7], [-3.14, 1.94, 35.25], [-1.67, 1.09, 35.25], [-1.67, 2.79, 35.25], [-3.76, -0.82, 34.83], [-4.36, 1.94, 34.21], [-5.85, 2.8, 34.2], [-5.85, 1.08, 34.21], [-6.34, 1.94, 32.79], [-4.86, 1.08, 32.79], [-4.86, 2.8, 32.79], [-2.16, 1.94, 32.27], [-7.57, 1.94, 31.74], [-4.24, 0.02, 31.74], [-4.24, 3.86, 31.74], [-9.54, -3.59, 30.33], [-3.26, 3.86, 30.32], [-3.26, 0.03, 30.33], [-5.34, 1.93, 29.69], [-1.18, 1.94, 29.29], [-2.65, 2.79, 29.28], [-2.64, 1.09, 29.29], [-3.11, 1.94, 27.83], [-1.66, 1.1, 27.85], [-1.66, 2.78, 27.85], [-3.78, -0.76, 27.33], [-4.44, 1.93, 26.99], [-5.8, 2.72, 27.04], [-5.8, 1.15, 26.99], [-4.67, 4.71, 37.57], [-8.1, -4.39, 37.58], [-8.09, 2.73, 37.58], [-0.56, 10.24, 36.96], [-5.98, 4.71, 36.7], [-7.44, 5.55, 36.7], [-7.43, 3.87, 36.7], [-7.93, 4.71, 35.25], [-6.46, 3.86, 35.25], [-6.46, 5.56, 35.25], [-8.55, 1.94, 34.83], [-9.15, 4.71, 34.21], [-1.06, 0.03, 34.2], [-1.06, 9.38, 34.21], [-1.55, -0.83, 32.79], [-0.06, 9.39, 32.79], [-0.06, 0.03, 32.79], [-6.95, 4.71, 32.27], [-2.76, -0.84, 31.73], [-9.06, 2.79, 31.73], [-9.04, -4.45, 31.75], [-4.74, 4.72, 30.33], [-8.06, -4.45, 30.33], [-8.06, 2.8, 30.33], [-0.56, 10.25, 29.64], [-5.98, 4.72, 29.31], [-7.45, 5.56, 29.3], [-7.44, 3.87, 29.31], [-7.92, 4.71, 27.86], [-6.47, 3.88, 27.87], [-6.47, 5.55, 27.86], [-8.47, 1.94, 27.41], [-9.22, 4.71, 26.96], [-0.99, -0.03, 26.96], [-1.01, 9.46, 26.86]], "relaxed_positions_A": [[-2.15, 3.67, 7.22], [-2.14, 0.02, 7.22], [-5.31, 1.84, 7.22], [-3.2, 1.84, 7.82], [-6.4, 3.69, 8.93], [-6.4, 0.0, 8.95], [-3.2, 1.85, 10.04], [-4.24, 0.02, 10.64], [-4.26, 3.67, 10.64], [-1.09, 1.86, 10.65], [-5.36, 1.84, 13.93], [-8.51, 3.72, 13.93], [-5.3, 5.51, 13.93], [-6.39, 0.0, 14.53], [-3.2, 1.85, 15.62], [-6.39, 3.69, 15.67], [-3.2, 5.54, 16.75], [-4.23, 3.7, 17.35], [-1.07, 1.82, 17.35], [-4.28, 0.02, 17.35], [-5.39, 5.5, 20.59], [-5.32, 1.83, 20.72], [-8.48, 3.69, 20.6], [-6.4, 3.68, 21.26], [-3.18, 5.52, 22.11], [-3.19, 1.83, 22.43], [-6.42, 3.71, 23.49], [-7.53, 1.86, 24.04], [-7.47, 5.52, 24.09], [-4.26, 3.77, 24.01], [-5.34, -1.86, 7.22], [-5.34, 5.55, 7.22], [-8.5, -3.7, 7.22], [-6.39, 7.38, 7.82], [-0.0, 3.69, 8.93], [-0.0, 0.0, 8.95], [-6.39, -3.69, 10.04], [-7.44, 5.55, 10.64], [-7.46, -1.87, 10.64], [-4.28, 7.39, 10.65], [-8.55, -3.7, 13.93], [-2.12, 3.72, 13.93], [-8.5, -0.02, 13.93], [-9.59, -5.54, 14.53], [-6.39, 7.38, 15.62], [-9.59, -1.85, 15.67], [-6.39, 0.0, 16.75], [-7.43, -1.84, 17.35], [-4.27, 7.35, 17.35], [-7.48, 5.56, 17.35], [-8.49, -0.08, 20.58], [-8.5, -3.72, 20.64], [-2.09, 3.59, 20.57], [-9.57, -1.89, 21.2], [-6.4, -0.03, 22.42], [-6.39, -3.69, 22.36], [-0.02, 3.7, 23.42], [-1.05, 1.87, 24.1], [-1.11, 5.56, 23.83], [-7.51, -1.85, 24.1], [-8.54, 3.67, 7.22], [-8.53, 0.02, 7.22], [-2.11, 7.37, 7.22], [-0.0, 7.38, 7.82], [-3.2, -1.84, 8.93], [-3.2, 5.54, 8.95], [-0.0, 7.38, 10.04], [-1.05, 5.55, 10.64], [-1.06, 9.2, 10.64], [-7.48, 1.86, 10.65], [-2.16, 7.37, 13.93], [-5.32, -1.82, 13.93], [-2.11, -0.02, 13.93], [-3.2, 5.54, 14.53], [0.0, 7.38, 15.62], [-3.2, -1.85, 15.67], [0.0, 11.07, 16.75], [-1.04, 9.23, 17.35], [-7.47, 1.82, 17.35], [-1.09, 5.56, 17.35], [-2.18, 0.03, 20.63], [-2.15, 7.44, 20.44], [-5.34, -1.82, 20.63], [-3.21, -1.84, 21.14], [-0.02, -0.01, 22.34], [-0.01, 7.35, 22.16], [-3.16, 9.14, 23.35], [-4.17, 7.29, 23.91], [-4.19, -0.15, 24.2], [-1.05, 9.11, 23.92], [-9.47, 1.95, 37.71], [-3.31, -1.62, 37.72], [-3.3, 5.5, 37.72], [-5.36, 7.48, 37.09], [-1.19, 7.48, 36.83], [-2.65, 8.32, 36.84], [-2.64, 6.64, 36.84], [-3.14, 7.48, 35.39], [-1.67, 6.63, 35.39], [-1.67, 8.33, 35.39], [-3.76, 4.72, 34.97], [-4.36, 7.48, 34.35], [-5.85, -2.73, 34.34], [-5.86, 6.62, 34.35], [-6.34, -3.59, 32.93], [-4.86, 6.62, 32.93], [-4.86, -2.73, 32.93], [-2.16, 7.48, 32.41], [-7.56, -3.59, 31.84], [-4.25, 5.58, 31.84], [-4.25, -1.69, 31.84], [-9.56, 1.94, 30.4], [-3.26, -1.69, 30.4], [-3.26, 5.59, 30.4], [-5.36, 7.5, 29.67], [-1.16, 7.49, 29.28], [-2.66, 8.35, 29.27], [-2.66, 6.62, 29.28], [-3.14, 7.49, 27.82], [-1.66, 6.64, 27.82], [-1.66, 8.35, 27.83], [-3.78, 4.68, 27.5], [-4.44, 7.49, 26.88], [-5.83, -2.79, 26.92], [-5.83, 6.69, 26.94], [-4.67, -0.82, 37.71], [-8.1, 1.15, 37.72], [-8.09, -2.8, 37.72], [-0.57, 4.71, 37.09], [-5.98, -0.82, 36.83], [-7.44, 0.02, 36.84], [-7.44, -1.66, 36.84], [-7.93, -0.82, 35.39], [-6.46, -1.67, 35.39], [-6.47, 0.03, 35.39], [-8.56, -3.59, 34.97], [-9.16, -0.82, 34.35], [-1.06, 5.57, 34.34], [-1.06, 3.85, 34.35], [-1.55, 4.71, 32.93], [-0.07, 3.86, 32.93], [-0.07, 5.57, 32.93], [-6.95, -0.82, 32.41], [-2.76, 4.72, 31.83], [-9.05, -2.73, 31.85], [-9.06, 1.08, 31.83], [-4.75, -0.83, 30.41], [-8.06, 1.08, 30.41], [-8.05, -2.72, 30.42], [-0.54, 4.71, 29.68], [-5.95, -0.82, 29.32], [-7.45, 0.04, 29.32], [-7.45, -1.68, 29.33], [-7.93, -0.82, 27.88], [-6.46, -1.67, 27.87], [-6.45, 0.03, 27.88], [-8.55, -3.57, 27.55], [-9.21, -0.82, 26.93], [-1.01, 5.51, 26.9], [-1.01, 3.92, 26.95], [-9.47, -3.59, 37.71], [-3.31, 3.92, 37.72], [-3.3, -0.03, 37.72], [-5.36, 1.95, 37.09], [-1.19, 1.95, 36.83], [-2.65, 2.78, 36.84], [-2.64, 1.1, 36.84], [-3.14, 1.94, 35.39], [-1.67, 1.1, 35.39], [-1.67, 2.79, 35.39], [-3.76, -0.82, 34.97], [-4.36, 1.95, 34.35], [-5.85, 2.81, 34.34], [-5.86, 1.09, 34.35], [-6.34, 1.95, 32.93], [-4.86, 1.09, 32.93], [-4.86, 2.8, 32.93], [-2.16, 1.94, 32.41], [-7.56, 1.94, 31.84], [-4.25, 0.03, 31.84], [-4.25, 3.86, 31.84], [-9.56, -3.59, 30.42], [-3.26, 3.85, 30.41], [-3.26, 0.04, 30.41], [-5.35, 1.94, 29.7], [-1.17, 1.94, 29.33], [-2.66, 2.8, 29.32], [-2.66, 1.08, 29.31], [-3.13, 1.95, 27.86], [-1.65, 1.1, 27.87], [-1.65, 2.81, 27.89], [-3.78, -0.77, 27.41], [-4.43, 1.95, 26.94], [-5.8, 2.75, 26.98], [-5.81, 1.16, 26.95], [-4.67, 4.72, 37.71], [-8.1, -4.38, 37.72], [-8.09, 2.74, 37.72], [-0.57, 10.25, 37.09], [-5.98, 4.72, 36.83], [-7.44, 5.55, 36.84], [-7.44, 3.87, 36.84], [-7.93, 4.71, 35.39], [-6.46, 3.87, 35.39], [-6.47, 5.56, 35.39], [-8.56, 1.95, 34.97], [-9.16, 4.71, 34.35], [-1.06, 0.04, 34.34], [-1.06, 9.39, 34.35], [-1.55, -0.82, 32.93], [-0.07, 9.39, 32.93], [-0.07, 0.03, 32.93], [-6.95, 4.71, 32.41], [-2.76, -0.83, 31.83], [-9.06, 2.8, 31.84], [-9.05, -4.45, 31.85], [-4.75, 4.72, 30.42], [-8.06, -4.45, 30.42], [-8.06, 2.81, 30.41], [-0.56, 10.26, 29.67], [-5.96, 4.72, 29.33], [-7.45, 5.58, 29.33], [-7.46, 3.86, 29.33], [-7.93, 4.72, 27.88], [-6.46, 3.87, 27.89], [-6.45, 5.58, 27.9], [-8.51, 1.95, 27.47], [-9.21, 4.74, 26.92], [-1.0, 0.0, 26.92], [-1.01, 9.47, 26.89]], "largest_force_eV_per_A": 0.068}, "run_times": ["structure search with the learned potential PET-MAD and D3 (230 atoms): 559 s on 16 vCPUs (AMD EPYC).", "r²SCAN+rVV10 potentials and edges of a bulk crystal in our DFT code (10 atoms): 7 s on 16 vCPUs (AMD EPYC).", "HSE06 band edges of a bulk crystal in our DFT code (10 atoms): 19 s on 16 vCPUs (Intel Xeon).", "r²SCAN+rVV10 relaxation of a slab in our DFT code, 3 runs (90 to 230 atoms): 68 to 624 s each on 16 vCPUs (AMD EPYC).", "r²SCAN+rVV10 single point of a slab in our DFT code, 3 runs (90 to 230 atoms): 68 to 709 s each on 16 vCPUs (AMD EPYC)."]}